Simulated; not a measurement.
{"formula": "AsPS4", "space_group": "P-1", "property": "Bader charges", "method": {"name": "r²SCAN+rVV10, with Bader's analysis of the density", "program": "our DFT code", "known_error": "In our tests on over 100 crystals, our DFT code's and VASP's mean charges of an element differed by 0.01 e in the median, and by about 0.3 e at most, in perchlorates, where our DFT code's match a calculation with all the electrons."}, "notes": ["Sites are numbered by element in the order of the structure's list, and are given only where an element's atoms differ by 0.05 e or more.", "A Bader charge is not an oxidation state: in a salt it's usually smaller, and in an alloy it also counts how the atoms share the space.", "Our own script averages the atoms' charges, and gives any maximum of the density on a bond between two like atoms of a non-metal or metalloid to those atoms.", "The remaining notes are on the crystal's structure and ground state.", "The gap in r²SCAN+rVV10 is typically 20 to 30% too narrow, by our tests."], "structure": {"cell": {"a": 6.084, "b": 12.941, "c": 22.266, "alpha": 89.9, "beta": 89.97, "gamma": 88.67}, "sites": [["As", "2i", 0.13, 0.0205, 0.1805], ["As", "2i", 0.1463, 0.7188, 0.4206], ["As", "2i", 0.157, 0.5116, 0.1493], ["As", "2i", 0.3433, 0.5195, 0.6802], ["As", "2i", 0.3566, 0.219, 0.9207], ["As", "2i", 0.3663, 0.0113, 0.6494], ["P", "2i", 0.1144, 0.0599, 0.3227], ["P", "2i", 0.1329, 0.7043, 0.0578], ["P", "2i", 0.1424, 0.4865, 0.3691], ["P", "2i", 0.3556, 0.5585, 0.8226], ["P", "2i", 0.3725, 0.2044, 0.5583], ["P", "2i", 0.384, 0.9869, 0.869], ["S", "2i", 0.0435, 0.9165, 0.3], ["S", "2i", 0.0529, 0.7424, 0.1412], ["S", "2i", 0.059, 0.5919, 0.3081], ["S", "2i", 0.1352, 0.5929, 0.6038], ["S", "2i", 0.1432, 0.5781, 0.894], ["S", "2i", 0.1476, 0.2944, 0.9962], ["S", "2i", 0.1567, 0.3009, 0.5125], ["S", "2i", 0.1696, 0.8605, 0.6495], ["S", "2i", 0.1791, 0.8696, 0.8443], ["S", "2i", 0.2075, 0.6348, 0.7504], ["S", "2i", 0.2541, 0.1366, 0.2504], ["S", "2i", 0.2339, 0.0564, 0.943], ["S", "2i", 0.2347, 0.0589, 0.5562], ["S", "2i", 0.2853, 0.5564, 0.443], ["S", "2i", 0.2847, 0.5587, 0.0561], ["S", "2i", 0.3248, 0.0791, 0.394], ["S", "2i", 0.331, 0.0922, 0.1035], ["S", "2i", 0.3401, 0.7997, 0.0114], ["S", "2i", 0.3485, 0.7939, 0.4962], ["S", "2i", 0.3595, 0.3696, 0.3444], ["S", "2i", 0.3697, 0.361, 0.1496], ["S", "2i", 0.4411, 0.4152, 0.7999], ["S", "2i", 0.4489, 0.2416, 0.6419], ["S", "2i", 0.4568, 0.0918, 0.8077]], "relaxed_in": "r²SCAN+rVV10", "starting_structure": "a guess, made by putting other elements into another crystal's structure, and relaxing or resizing it with learned potentials"}, "values": {"mean_charges_e": {"As": 0.96, "P": 1.63, "S": -0.65}, "charges_of_unlike_sites_e": {"S1": -0.81, "S2": -0.81, "S3": -0.81, "S4": -0.58, "S5": -0.62, "S6": -0.57, "S7": -0.62, "S8": -0.58, "S9": -0.62, "S10": -0.58, "S11": -0.57, "S12": -0.58, "S13": -0.58, "S14": -0.58, "S15": -0.58, "S16": -0.62, "S17": -0.58, "S18": -0.62, "S19": -0.57, "S20": -0.62, "S21": -0.57, "S22": -0.81, "S23": -0.82, "S24": -0.82}, "mean_basin_volumes_Å3": {"As": 18.3, "P": 9.8, "S": 29.3}}, "ground_state": {"method": "r²SCAN+rVV10", "program": "our DFT code", "energy_above_hull_meV_per_atom": 0, "magnetic_order": "none"}, "run_times": {"this_property": ["Our DFT code, r²SCAN+rVV10 single point with Bader charges (72 atoms, 24 k-points): 1.7 min on 16 vCPUs (AMD EPYC)."]}}